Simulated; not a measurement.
{"formula": "La3AgAl3Si2", "space_group": "P-62m", "property": "Bader charges", "method": {"name": "r²SCAN, with Bader's analysis of the density", "program": "our DFT code", "known_error": "In our tests on over 100 crystals, our DFT code's and VASP's mean charges of an element differed by 0.01 e in the median, and by about 0.3 e at most, in perchlorates, where our DFT code's match a calculation with all the electrons."}, "notes": ["A Bader charge is not an oxidation state: in a salt it's usually smaller, and in an alloy it also counts how the atoms share the space.", "Our own script averages the atoms' charges, and gives any maximum of the density on a bond between two like atoms of a non-metal or metalloid to those atoms.", "Electrons between the atoms, as in an electride, count as an atom's unless the density has a maximum there."], "values": {"mean_charges_e": {"La": 1.33, "Ag": -1.47, "Al": 0.31, "Si": -1.73}, "mean_basin_volumes_Å3": {"La": 22.8, "Ag": 25.8, "Al": 18.1, "Si": 28.6}}, "structure": {"cell": {"a": 7.274, "c": 4.49}, "sites": [["La", "3f", 0.4169, 0, 0], ["Ag", "1a", 0, 0, 0], ["Al", "3g", 0.7666, 0, 0.5], ["Si", "2d", "1/3", "2/3", 0.5]], "relaxed_in": "r²SCAN", "starting_structure": "a guess, made by putting other elements into a known structure and scaling its cell"}, "ground_state": {"method": "r²SCAN", "program": "our DFT code", "energy_above_hull_meV_per_atom": 82, "magnetic_order": "none"}, "run_times": {"this_property": ["Our DFT code, r²SCAN single point with Bader charges (9 atoms, 539 k-points): 26 s on 4 vCPUs (AMD EPYC)."]}}